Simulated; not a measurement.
{"film": "amorphous Ga–Zn oxide (Ga:Zn = 5:1)", "defect": "an oxygen vacancy", "series": "Oxygen vacancies in amorphous Ga–Zn oxide (Ga:Zn = 5:1), from site to site", "method": "Plane-wave PAW DFT in our DFT code, at the one k-point (¼, ¼, ¼) and at the film's own fixed lattice. r²SCAN found the structures, with the middle of a smooth cutoff at 330 eV in the searches and then at 540 eV. HSE06, DD-PBE0 and HISS are single points at those structures, at 510 eV. DD-PBE0 has 1/ε∞ = 0.309 of exact exchange, by the film's calculated ε∞, and HISS is a double range-separated hybrid. An even number of electrons was relaxed without spin, and then tested for a lower magnetic state in r²SCAN, but in the hybrids only at saddles with a narrow gap. \"HSE06, relaxed\" is no single point, but has each structure converged again in HSE06. At each charge DFT relaxed starting structures about the site, and for a full shell that stayed there a learned potential proposed more. The lowest form at the site was taken, which needn't be the lowest in the cell. Where hops were searched, it then settled, step by step, into any lower minimum that it reaches with its electrons kept, either over less than 0.2 eV or, if that minimum is no hop away, by a way no higher than its lowest hop. Values are for the settled form unless they say otherwise. A vacancy lies at that O site of the perfect film which is left over when all O are matched to those by the least movement, so it can move while trapped electrons stay on some of the same metals. An ionised one often settles at another site, and its main level then includes that move. Annealing, which wasn't done, would let an ionised one find lower sites and the glass close up further about it, and so raise its levels. A hop moves an O or H by over 1.5 Å to another site, or changes what an H is bonded to. It keeps any trapped electrons at every minimum and saddle on its way, and in r²SCAN has a barrier back of at least 0.15 eV. Its barrier is r²SCAN's highest saddle over the start, with no zero-point energy or correction for images. Where it has several, those within 0.1 eV of that one were tested too, and some lower ones, as where its prefactor is large. Its rate adds the waiting time over any of them that lengthens the wait by a quarter or more in some method. An untested one may still be the slowest. A rate is along that one way, and counts no time in any minimum but the start. A hop's end may fall further. A single hop may be undone, so these aren't the activation energies of diffusion. Climbing-image nudged elastic bands (NEBs) ran towards the likeliest neighbouring minima. A saddle was sought at each hump, and any that converged was relaxed down both sides, until saddles, or NEBs with no hump, joined the two ends, or a few rounds had run. The lowest hops found are given, with each sort of end in turn. Rates are from harmonic transition-state theory with quantum modes and no thermal expansion, times Skodje and Truhlar's tunnelling factor for a parabolic barrier. A prefactor is one saddle's rate divided by exp(−barrier/kT), so it includes the zero-point energy, which the barrier leaves out. Every method's rate has r²SCAN's prefactor, in which any other mode within 15 cm⁻¹ of zero counts as 15. The modes are the whole cell's, at the lower cutoff. Structures and charges are r²SCAN's. In, Ga and Zn count as bonded to O within 2.65, 2.35 and 2.5 Å, and to H within 2.45, 2.2 and 2.25. A bond to O is broken or made if it passes that by 0.15 Å on both sides. Coordinates are in Å from the O, the vacant site, the H or the middle of two H.", "film's_making": "The film is modelled by 8 cubic, periodic and stoichiometric cells of 174 atoms, with no surface and no hydrogen of their own. A learned potential cooled each from a melt, at 10 K/ps from 1,900 to 700 K, at no pressure. r²SCAN relaxed the cells to zero pressure, though a cube keeps a shear stress of about 1 GPa, and aged them: it put a vacancy (neutral, and +2) or a proton at each O, or a hydride beside each metal atom, relaxed, undid that and relaxed again, and kept any form that was over 0.04 eV lower with no O–O or metal–metal bond. A wider search can still find lower ones. A sputtered or ALD film isn't made so, and its structure may differ.", "known_errors": "At 34 sites r²SCAN's search was repeated with twice the effort and another seed. Of their 50 lowest barriers, 37 stayed within 0.05 eV. The rest moved by a median of 24%, and three several-fold, mostly as the defect began in another form. At the full cutoff and with opposite finite differences, 12 hops' r²SCAN prefactors moved by 0.08 of a decade (root mean square; 20%), but the harmonic approximation itself wasn't tested. Converged again in cells eight times as large, in r²SCAN at the lower cutoff, 61 barriers moved by 0.10 eV (root mean square; 12% of their mean), and most where the defect rearranges the film widely. Nine more had saddles whose filled level lay over r²SCAN's conduction edge or within 0.3 eV of it, and at least four of those ionised. Even with their electrons kept at the defect, the nine fell by 25% on average (17% in HSE06 at those structures), and two by over 75%. At the same structures, 31 r²SCAN barriers differed in VASP by 0.05 eV (root mean square; 6%). Against the RPA at the same structures, 36 barriers of defects with H were on average 12% lower in r²SCAN, and 7 to 8% in HSE06 and DD-PBE0, while HISS's scattered by 12%. For 24 of bare vacancies, the root mean square difference was 5% in HSE06 and DD-PBE0, 10% in r²SCAN and 14% in HISS. ", "lab_check": "We found no measured barrier or rate that is known to be this defect's, so these values are unchecked. Models of films' anneals and transistors' drift that were built on like calculations have missed their tests against measurements.", "cell": {"atoms": "Ga60 Zn12 O102", "side_Å": 12.78, "film's_density_g/cm³": 5.2}, "site": "cell 6, site 142 (Ga3), an O that was chosen at random, apart from its cell's others", "charges": [{"charge": "+2", "start": {"vacant_O_site_in_the_perfect_film": {"its_metals_(and_how_many_O_each_has)": "Ga at 1.85 Å (4 O), Ga at 1.88 Å (4 O), Ga at 1.89 Å (4 O)", "Bader_charge_e": -1.34, "electron's_potential_energy_over_the_mean_at_O_eV": -0.35}}, "search": "13 relaxations at neighbouring places, 52 NEBs and 54 saddles", "hops": [{"hop": "the vacancy moves", "saddles_on_the_way": 2, "film's_change": {"furthest_move": "O by 2.61 Å", "move_over_0.5_Å": "9 O, 1 Zn and 4 Ga", "bonds_broken": "9 Ga–O and 4 Zn–O", "bonds_made": "6 Ga–O and 2 Zn–O"}, "saddle": {"its_unstable_mode_moves_most": "O", "moving_O's_metals": "Ga at 1.76 Å (4 O), Ga at 2.21 Å (5 O), Zn at 2.36 Å (6 O)", "atoms_within_3.5_Å_of_the_moving_O_xyz": "O 0.00 0.00 0.00; Ga -1.39 -0.71 -0.81; Ga 0.02 -0.31 2.19; Zn 0.93 0.30 -2.15; O 1.68 0.42 1.69; Ga 2.39 -0.72 0.25; O -0.87 -1.87 1.87; O -0.62 -1.32 -2.49; O 2.16 -1.19 -1.57; O 2.30 1.63 -1.35; O -2.65 -1.86 -0.18; O -0.73 1.42 -2.94; Zn 0.63 -2.99 1.41; O -2.92 0.05 -1.77", "imaginary_wavenumber_cm⁻¹": 101}, "end": {"metals_about_the_emptied_site": "Ga3Zn"}, "end_over_the_start_eV": {"r²SCAN": -2.03, "HSE06": -2.27, "DD-PBE0": -2.37, "HISS": -2.66, "HSE06, relaxed": -2.27}, "barrier_eV": {"r²SCAN": 0.45, "HSE06": 0.4, "DD-PBE0": 0.4, "HISS": 0.34, "HSE06, relaxed": 0.4}, "barrier's_range_across_methods": {"eV": 0.1, "percent_of_their_mean": 26}, "zero-point_change_eV": 0.01, "rates": {"100 °C": {"prefactor_THz": 8.9, "log10_of_the_rate_per_second": {"r²SCAN": 6.9, "HSE06": 7.5, "DD-PBE0": 7.5, "HISS": 8.3, "HSE06, relaxed": 7.5}, "range_in_decades": 1.4}, "250 °C": {"prefactor_THz": 10.0, "log10_of_the_rate_per_second": {"r²SCAN": 8.7, "HSE06": 9.1, "DD-PBE0": 9.1, "HISS": 9.7, "HSE06, relaxed": 9.1}, "range_in_decades": 1.0}, "400 °C": {"prefactor_THz": 11.0, "log10_of_the_rate_per_second": {"r²SCAN": 9.7, "HSE06": 10.0, "DD-PBE0": 10.0, "HISS": 10.4, "HSE06, relaxed": 10.0}, "range_in_decades": 0.8}}}, {"hop": "the vacancy moves", "saddles_on_the_way": 3, "at_the_highest": "a rearrangement on the way", "film's_change": {"furthest_move": "O by 1.74 Å", "move_over_0.5_Å": "9 O, 3 Zn and 3 Ga", "bonds_broken": "5 Ga–O and 6 Zn–O", "bonds_made": "3 Ga–O and 6 Zn–O"}, "saddle": {"its_unstable_mode_moves_most": "O", "moving_O's_metals": "Ga at 1.78 Å (4 O), Ga at 1.79 Å (4 O)", "atoms_within_3.5_Å_of_the_moving_O_xyz": "O 0.00 0.00 0.00; Ga 1.52 0.94 0.02; Ga -0.83 -1.47 0.59; Zn 1.00 -0.34 2.42; O 0.71 2.48 0.69; O -2.26 -0.77 1.55; O 2.58 0.20 1.32; O 0.59 -2.53 1.35; O -1.23 -2.56 -0.86; O 0.26 -1.34 -3.00; O 2.71 1.28 -1.38; Ga -2.97 0.92 1.14; O 0.11 1.04 3.26", "imaginary_wavenumber_cm⁻¹": 87}, "end": {"metals_about_the_emptied_site": "Ga2"}, "end_over_the_start_eV": {"r²SCAN": 0.09, "HSE06": -0.08, "DD-PBE0": -0.15, "HISS": -0.26, "HSE06, relaxed": -0.08}, "barrier_eV": {"r²SCAN": 0.82, "HSE06": 0.73, "DD-PBE0": 0.68, "HISS": 0.62, "HSE06, relaxed": 0.73}, "barrier's_range_across_methods": {"eV": 0.19, "percent_of_their_mean": 27}, "zero-point_change_eV": 0.05, "other_saddles_that_slow_it": [{"over_r²SCAN's_highest_eV": {"r²SCAN": 0.0, "HSE06": -0.01, "DD-PBE0": -0.05, "HISS": -0.14}, "imaginary_wavenumber_cm⁻¹": 99, "zero-point_change_eV": 0.09, "prefactor_THz": {"100 °C": 0.19, "250 °C": 0.33, "400 °C": 0.41}}, {"over_r²SCAN's_highest_eV": {"r²SCAN": -0.2, "HSE06": -0.21, "DD-PBE0": -0.25, "HISS": -0.34}, "imaginary_wavenumber_cm⁻¹": 44, "zero-point_change_eV": 0.09, "prefactor_THz": {"100 °C": 0.17, "250 °C": 0.28, "400 °C": 0.35}}], "rates": {"100 °C": {"prefactor_THz": 8.3, "log10_of_the_rate_per_second": {"r²SCAN": 0.3, "HSE06": 1.5, "DD-PBE0": 2.8, "HISS": 4.3, "HSE06, relaxed": 1.5}, "range_in_decades": 4.1}, "250 °C": {"prefactor_THz": 12.0, "log10_of_the_rate_per_second": {"r²SCAN": 3.6, "HSE06": 4.5, "DD-PBE0": 5.4, "HISS": 6.7, "HSE06, relaxed": 4.5}, "range_in_decades": 3.0}, "400 °C": {"prefactor_THz": 14.0, "log10_of_the_rate_per_second": {"r²SCAN": 5.5, "HSE06": 6.2, "DD-PBE0": 6.9, "HISS": 7.9, "HSE06, relaxed": 6.2}, "range_in_decades": 2.4}}, "notes": ["Its rates count the other saddles given too, while the barrier and the prefactor beside them are those of r²SCAN's highest alone. A height over it is from single points at both saddles, as the search left them, with spin tested only at a narrow gap. Relaxed HSE06 takes HSE06's."]}, {"hop": "the vacancy moves", "saddles_on_the_way": 1, "film's_change": {"furthest_move": "O by 2.59 Å", "move_over_0.5_Å": "6 O, 3 Zn and 4 Ga", "bonds_broken": "5 Ga–O and 6 Zn–O", "bonds_made": "5 Ga–O and 3 Zn–O"}, "saddle": {"its_unstable_mode_moves_most": "Ga", "moving_O's_metals": "Ga at 1.71 Å (3 O), Zn at 2.13 Å (5 O)", "atoms_within_3.5_Å_of_the_moving_O_xyz": "O 0.00 0.00 0.00; Ga -1.55 -0.50 -0.53; Zn 0.99 0.31 -1.86; Ga -0.06 -0.27 2.46; O 1.58 0.34 1.89; Ga 2.44 -0.89 0.53; O 2.19 -1.27 -1.28; O -0.83 -1.86 2.09; O -0.71 1.26 -2.60; O 2.41 1.55 -1.05; O -2.72 -1.70 0.17; O -2.83 -0.23 -1.82; O -0.33 -1.52 -3.01", "imaginary_wavenumber_cm⁻¹": 131}, "end": {"metals_about_the_emptied_site": "Ga2Zn"}, "end_over_the_start_eV": {"r²SCAN": -1.27, "HSE06": -1.47, "DD-PBE0": -1.55, "HISS": -1.8, "HSE06, relaxed": -1.46}, "barrier_eV": {"r²SCAN": 1.0, "HSE06": 0.93, "DD-PBE0": 0.91, "HISS": 0.85, "HSE06, relaxed": 0.93}, "barrier's_range_across_methods": {"eV": 0.15, "percent_of_their_mean": 16}, "zero-point_change_eV": 0.03, "rates": {"100 °C": {"prefactor_THz": 6.3, "log10_of_the_rate_per_second": {"r²SCAN": -0.7, "HSE06": 0.3, "DD-PBE0": 0.5, "HISS": 1.3, "HSE06, relaxed": 0.3}, "range_in_decades": 2.0}, "250 °C": {"prefactor_THz": 8.3, "log10_of_the_rate_per_second": {"r²SCAN": 3.3, "HSE06": 4.0, "DD-PBE0": 4.1, "HISS": 4.7, "HSE06, relaxed": 4.0}, "range_in_decades": 1.4}, "400 °C": {"prefactor_THz": 9.4, "log10_of_the_rate_per_second": {"r²SCAN": 5.5, "HSE06": 6.0, "DD-PBE0": 6.1, "HISS": 6.6, "HSE06, relaxed": 6.0}, "range_in_decades": 1.1}}}]}, {"charge": "0", "start": {"vacant_O_site_in_the_perfect_film": {"its_metals_(and_how_many_O_each_has)": "Ga at 1.85 Å (4 O), Ga at 1.88 Å (4 O), Ga at 1.89 Å (4 O)", "Bader_charge_e": -1.34, "electron's_potential_energy_over_the_mean_at_O_eV": -0.35}, "trapped_electrons": {"of_the_highest_filled_level": "Ga with 3 O has 17% (and gains 0.63 e), Ga with 3 O has 16% (and gains 0.60 e)", "closest_of_those_metals": "Ga–Ga at 2.51 Å, against 3.27 in the perfect film"}}, "search": "14 relaxations at neighbouring places, 27 NEBs and 37 saddles", "ionising": "It can give electrons to the conduction band. In r²SCAN the lowest such way found has its top 1.71 eV over the start. That is only an upper bound, and has no rate, since the band lies well over its true edge at this k-point.", "hops": [{"hop": "the vacancy moves", "saddles_on_the_way": 3, "film's_change": {"furthest_move": "O by 2.26 Å", "move_over_0.5_Å": "5 O, 3 Ga and 2 Zn", "bonds_broken": "7 Ga–O and 4 Zn–O", "bonds_made": "5 Ga–O and 3 Zn–O"}, "saddle": {"its_unstable_mode_moves_most": "O", "moving_O's_metals": "Ga at 1.80 Å (4 O), Ga at 1.88 Å (3 O)", "atoms_within_3.5_Å_of_the_moving_O_xyz": "O 0.00 0.00 0.00; Ga -0.86 -1.17 -1.06; Ga -0.35 -0.35 1.81; Ga -1.81 1.66 0.73; Zn 1.56 -0.33 -2.33; O -0.17 0.70 -2.79; O -0.41 -2.21 1.84; O 1.26 -0.18 2.74; O -1.24 2.69 -0.64; O 0.18 -2.00 -2.40; O -2.06 -2.36 -0.27; O -2.36 -0.63 -2.08; O 2.85 0.89 -1.42; Ga 2.59 2.28 -0.20", "imaginary_wavenumber_cm⁻¹": 153}, "end": {"trapped_electrons": {"of_the_highest_filled_level": "Ga with 3 O has 19% (and gains 0.61 e), Ga with 4 O has 19% (and gains 0.56 e)", "closest_of_those_metals": "Ga–Ga at 2.43 Å, against 3.05 in the perfect film"}, "metals_about_the_emptied_site": "Ga2Zn"}, "end_over_the_start_eV": {"r²SCAN": 0.38, "HSE06": 0.31, "DD-PBE0": 0.31, "HISS": 0.31, "HSE06, relaxed": 0.3}, "barrier_eV": {"r²SCAN": 1.03, "HSE06": 0.99, "DD-PBE0": 1.03, "HISS": 1.15, "HSE06, relaxed": 0.99}, "barrier's_range_across_methods": {"eV": 0.16, "percent_of_their_mean": 15}, "zero-point_change_eV": 0.02, "rates": {"100 °C": {"prefactor_THz": 2.0, "log10_of_the_rate_per_second": {"r²SCAN": -1.7, "HSE06": -1.1, "DD-PBE0": -1.7, "HISS": -3.2, "HSE06, relaxed": -1.0}, "range_in_decades": 2.1}, "250 °C": {"prefactor_THz": 2.2, "log10_of_the_rate_per_second": {"r²SCAN": 2.4, "HSE06": 2.8, "DD-PBE0": 2.4, "HISS": 1.3, "HSE06, relaxed": 2.8}, "range_in_decades": 1.5}, "400 °C": {"prefactor_THz": 2.3, "log10_of_the_rate_per_second": {"r²SCAN": 4.6, "HSE06": 4.9, "DD-PBE0": 4.6, "HISS": 3.8, "HSE06, relaxed": 5.0}, "range_in_decades": 1.2}}}]}], "note_on_the_runs": "A run of rough relaxations has up to four, with the time of all and the steps of the longest.", "run_times": ["rough r²SCAN relaxations of a search, in our DFT code, 8 runs (173 atoms): 121 to 719 s each on 4 vCPUs (AMD EPYC, Intel Xeon).", "rough r²SCAN bands, with their saddles and descents, in our DFT code, 53 runs (173 atoms): 157 to 6,558 s each on 4 vCPUs (AMD EPYC, Intel Xeon).", "rough r²SCAN bands, with their saddles and descents, in our DFT code, 16 runs (173 atoms): 17 to 70 s each on one H100.", "rough r²SCAN bands, with their saddles and descents, in our DFT code, 10 runs (173 atoms): 106 to 1,348 s each on 8 vCPUs (AMD EPYC, Intel Xeon).", "r²SCAN saddle search and single point, in our DFT code, 5 runs (173 atoms): 185 to 336 s each on 8 vCPUs (AMD EPYC, Intel Xeon).", "single points in HSE06, DD-PBE0, HISS, with the search for lower states, in our DFT code, 3 runs (173 atoms): 986 to 2,219 s each on 16 vCPUs (Intel Xeon).", "HSE06 saddle search and single point, in our DFT code, 3 runs (173 atoms): 28 to 34 s each on one H100.", "r²SCAN relaxation and single point, in our DFT code, 4 runs (173 atoms): 152 to 448 s each on 8 vCPUs (AMD EPYC, Intel Xeon).", "single points in HSE06, DD-PBE0, HISS, with the search for lower states, in our DFT code, 5 runs (173 atoms): 38 to 62 s each on one H100.", "HSE06 relaxation and single point, in our DFT code, 3 runs (173 atoms): 22 to 28 s each on one H100.", "the whole cell's rough r²SCAN force constants, by finite differences, in our DFT code, 6 runs (173 atoms): 3,731 to 9,303 s each on 16 vCPUs (AMD EPYC, Intel Xeon).", "HSE06 saddle search and single point, in our DFT code (173 atoms): 900 s on 16 vCPUs (Intel Xeon).", "HSE06 relaxation and single point, in our DFT code (173 atoms): 505 s on 16 vCPUs (AMD EPYC).", "the whole cell's rough r²SCAN force constants, by finite differences, in our DFT code, 5 runs (173 atoms): 167 to 190 s each on one H100.", "single points in r²SCAN, HSE06, DD-PBE0, HISS, with the search for lower states, in our DFT code, 8 runs (173 atoms): 40 to 64 s each on one H100."]}